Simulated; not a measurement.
{"formula": "Li5Pt2Si", "space_group": "P-4m2", "property": "plasma frequency and Fermi velocity", "method": {"name": "r²SCAN", "program": "The DFT code and BoltzTraP2 26.3.1", "known_error": "In our tests on 28 metals, its plasma frequencies missed the measured ones by 13% in the median and were mostly too high, most of all in the magnets Fe and FeSn, at 1.7 and 2.6 times the measured."}, "notes": ["BoltzTraP2 interpolated the bands from 189 irreducible k-points. The sums over the Fermi surface are at 300 K, without spin–orbit coupling. The plasma frequency is Drude's, unscreened. All electrons are taken to have one mean free path λ, which isn't calculated. Correlations that make electrons heavier are left out."], "structure": {"cell": {"a": 4.305, "c": 5.746}, "sites": [["Li", "1a", 0, 0, 0], ["Li", "1b", 0.5, 0.5, 0], ["Li", "1c", 0.5, 0.5, 0.5], ["Li", "2g", 0, 0.5, 0.2331], ["Pt", "2g", 0, 0.5, 0.71], ["Si", "1d", 0, 0, 0.5]], "relaxed_in": "r²SCAN", "starting_structure": "a guess, made by putting other elements into another crystal's structure, and relaxing or resizing it with learned potentials"}, "values": {"plasma_frequency_eV": 4.76, "rms_fermi_velocity_1e5_m_per_s": 6.53, "resistivity_times_mean_free_path_1e-16_ohm_m2": 15.2, "lowest_plasma_frequency_eV": 3.72, "highest_plasma_frequency_eV": 5.2, "resistivity_times_mean_free_path_along_best_axis_1e-16_ohm_m2": 13.0, "resistivity_times_mean_free_path_along_worst_axis_1e-16_ohm_m2": 22.9}, "ground_state": {"method": "r²SCAN", "program": "dft", "energy_above_hull_meV_per_atom": 5, "magnetic_order": "none"}, "notes_on_the_results": {"notes": ["The plasma frequency is 5.20 eV in the ab plane and 3.72 along c, with a root mean square of 4.76. On their own k-mesh, these sums have 0.27 states per eV and atom at the Fermi level.", "The resistivity times λ is 13.0 × 10⁻¹⁶ Ω m² in the ab plane and 22.9 along c, with a harmonic mean of 15.2."]}, "run_times": {"this_property": ["r²SCAN single point with band energies, 2 runs (8 atoms, 400 k-points): 8 s (bands at 75 k-points) and 9 s (bands at 189 k-points) on 4 vCPUs (AMD EPYC).", "r²SCAN single point with band energies (8 atoms, 400 k-points, bands at 320 k-points): 7 s on 16 vCPUs (Intel Xeon).", "BoltzTraP2, band interpolation and Boltzmann transport, 2 runs (8 atoms): 13 s (5 bands, 75 irreducible k-points) and 13 s (6 bands, 189 irreducible k-points) on 4 vCPUs (AMD EPYC).", "Together these used 4.7 vCPU-minutes."]}}